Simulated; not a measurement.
{"property": "local vibrational modes of a defect", "host": "bixbyite Sc₂O₃", "formula": "Sc2O3", "defect": "N on a site of O paired with Zr on a site of Sc", "symbol": "N_O–Zr_Sc", "charge": "-2", "space_group_of_the_host": "Ia-3", "series": ["Local modes of N on a site of O paired with another defect, in bixbyite Sc₂O₃", "Local modes of N_O–Zr_Sc in bixbyite Sc₂O₃, by charge", "Local modes of N_O–Zr_Sc(-2) across hosts"], "method": "Every value is calculated by DFT, and not measured, in the plane-wave PAW program VASP 6.6.1, and is in the meta-GGA r²SCAN unless it's under another method's name. The cell has 80 sites, on the lattice of r²SCAN in our DFT code, with one mean-value k-point, a cutoff of 500 eV and the PAW files N_GW_new, O_GW_new, Sc_sv_GW and Zr_sv_GW. Its charge has a uniform background, and its forces no correction for that. Each run began with a rough one in PBEsol, from neutral atoms, whose mismatch in charge can set off a BRMIX warning there. The form and spin that it starts from were the lowest at this charge in HSE06, in a search of many sites, shapes and spins in our DFT code, on an earlier build, in which this charge is stable for some Fermi levels. That leaves out states whose carrier spreads into the host's bands. Such a search misses a lower form in about 4% of cases. r²SCAN relaxed that start, and moved the light atom (N#1) by ±0.02 Å along three axes. The other force constants began as the perfect supercell's in r²SCAN, with guessed springs for new bonds. Those that a local mode needs were then calculated, by further moves along it, until at least 95% of it lay along calculated moves. That analysis is by our own code. To compare methods, the screened hybrid HSE06 and the GGAs PBEsol and RPBE were each set to relax the defect in that cell, and to move it there along the highest of those modes, up to three (only the highest of a degenerate set), allowing for a small change in their shape. All keep that one lattice. Each method's own would change its values. There is no dispersion term, spin–orbit coupling, temperature or zero-point expansion of the lattice.", "lab_check": "For modes of heavier atoms, r²SCAN passed a check against 45 measured lines in semiconductors, with none in an oxide. It found no mode for one. Its harmonic values of the rest were 2.0% off on average and 9% at worst, and its changes between defects in one host were 8% off, with the right sign in 269 of the 270 that were over 3%. HSE06 was about 2% off, and PBEsol and RPBE 3 to 4% too low. Over both H and heavier atoms, 45 isotope shifts were 4.6% off. Most of the measured lines were read in abstracts, reviews and tables, and no mode in a gap of the host's bands was among them.", "known_error": "In 95 defects in oxides, nitrides and other crystals with wide gaps, a cell of about twice this size changed local modes by 0.5% on average and 2.6% at most, but for one that relaxed otherwise. A 2×2×2 k-mesh changed those of about 120 defects by 0.2% on average and 3% at most. Harder PAW files at 950 eV changed 115 defects' modes by 0.5% on average and 7% at most. Moving every atom changed three defects' by at most 0.2%. A mode near a band's edge can count as local in one cell and not in another, and one can be missed if it's weakly localised, above all in a gap, or if it lies mostly on a displaced neighbour. Under 1,000 cm⁻¹ HSE06's values, which come from its forces, are now and then rough. ", "definitions": "A local mode here lies outside the perfect crystal's phonon bands (over 1% above their top, or in a gap and 2.5% clear of them), and has at least 30% of its kinetic energy on the light atoms and their neighbours. The defect's other atoms may have modes of their own, which are given apart, and only where they were calculated and lie over 2% above the bands. The point group is that of the atoms within about 3 Å of the defect, to 0.05 Å. Modes that it makes degenerate are given as one, at their mean, since the cell's shape and its k-points can split them, and can lower the point group too. Wavenumbers are harmonic unless they're called anharmonic, and are for each element's commonest isotope. Whether a mode shows in infrared absorption or Raman scattering isn't calculated. A light atom's force constants and own wavenumbers are with every other atom held, along its three principal axes, and aren't lines of a spectrum. Its quartiles are those of the wavenumbers among which its kinetic energy along that axis is shared once all atoms move. Inside the host's bands these are rough, since they rest mostly on the perfect crystal's force constants, and are no sharp lines. A small v is a vacancy.", "notes": ["In the search this charge was not stable in r²SCAN, so it may not occur in equilibrium."], "structure_in_r²SCAN": {"shape": "One N lies on a 4-fold site of O, with 3 Sc at 2.07 to 2.10 Å and 1 Zr at 2.09 Å. One Zr lies on a 6-fold site of Sc, with 1 N at 2.09 Å and 5 O at 2.09 to 2.40 Å. Those two atoms are 2.09 Å apart.", "point_group": "C1", "atoms_Å": {"N#1": "0.000 0.000 0.000", "Sc#2": "-0.982 -1.053 -1.485", "Zr#3": "1.190 1.193 -1.243", "Sc#4": "-0.920 1.386 1.282", "Sc#5": "1.472 -0.671 1.344", "O#6": "2.680 0.614 0.096"}, "largest_force_left_eV/Å": 0.008}, "electrons_in_r²SCAN": {"net_spin_μB": 0, "least_gap_within_one_spin_at_the_k_point_eV": 0.86, "energies_of_other_net_spins_above_it_unrelaxed_eV": {"2 μB": 0.72}}, "top_of_the_host's_phonon_bands_in_r²SCAN": "703 cm⁻¹, from the force constants of a perfect cell of 160 sites. Those lack the long-range field of the longest longitudinal optical waves, which may lie higher, or in a gap. Without that field a gap among the optical bands can also close, and a mode in it then isn't listed.", "local_modes": [{"r²SCAN_wavenumber_cm⁻¹": 723, "degeneracy": 1, "lies": "3% above the host's phonon bands, but so near them that the longest longitudinal optical waves, which the cell lacks, may reach it", "shares_of_its_kinetic_energy": {"N#1": 0.3, "O#6": 0.12}, "moves_for_a_longest_of_1": {"N#1": "0.19 0.26 0.95", "Sc#2": "-0.04 -0.04 -0.12", "Zr#3": "-0.03 0.00 -0.07", "Sc#4": "0.01 -0.02 -0.06", "Sc#5": "-0.04 -0.02 -0.06", "O#6": "0.32 0.04 0.50"}, "changes_of_bonds_with_those_moves": {"N#1–Sc#2": 1.02, "N#1–Zr#3": 0.33, "N#1–Sc#4": -0.72, "N#1–Sc#5": -0.71}, "direction_of_N#1's_move": "19° from a ⟨100⟩ direction", "isotopes_in_r²SCAN": [{"change": "¹⁵N in place of ¹⁴N at N#1", "wavenumber_cm⁻¹": 718, "shift_cm⁻¹": -5.2}, {"change": "¹⁸O in place of ¹⁶O at O#6", "wavenumber_cm⁻¹": 720, "shift_cm⁻¹": -3.0}], "by_method_cm⁻¹": {"r²SCAN": 723, "HSE06": 731, "PBEsol": 695, "RPBE": 712}, "methods'_range_as_%_of_their_mean": 5.0}], "light_atoms_in_r²SCAN": [{"atom": "N#1", "neighbours_Å": {"Sc#2": 2.068, "Zr#3": 2.093, "Sc#4": 2.1, "Sc#5": 2.103}, "principal_axes": [{"axis": "0.32 0.36 0.88", "force_constant_eV/Å²": 20.5, "own_wavenumber_cm⁻¹": 630, "quartiles_cm⁻¹": [530, 700, 720]}, {"axis": "0.70 0.54 -0.48", "force_constant_eV/Å²": 16.7, "own_wavenumber_cm⁻¹": 570, "quartiles_cm⁻¹": [490, 580, 650]}, {"axis": "0.64 -0.76 0.08", "force_constant_eV/Å²": 11.8, "own_wavenumber_cm⁻¹": 479, "quartiles_cm⁻¹": [420, 470, 540]}]}], "bonds_by_method_Å": {"mean from N#1 to Sc#2, Sc#4 and Sc#5": {"r²SCAN": 2.091, "HSE06": 2.091, "PBEsol": 2.091, "RPBE": 2.087}}, "host_crystal": {"primitive_cell_Å": ["4.9169 4.9169 4.9169", "4.9169 -4.9169 -4.9169", "-4.9169 4.9169 -4.9169"], "supercell_matrices": {"80 sites": [[1, 0, 1], [0, 1, 1], [-1, -1, 0]]}}, "run_times": ["r²SCAN relaxation, force constants and local modes, in VASP, in the small cell (80 atoms): 2,968 s on 16 vCPUs (Intel Xeon).", "HSE06 relaxation and displacements, in VASP, in the small cell (80 atoms): 2,558 s on 32 vCPUs (Intel Xeon).", "PBEsol relaxation and displacements, in VASP, in the small cell (80 atoms): 859 s on 16 vCPUs (AMD EPYC).", "RPBE relaxation and displacements, in VASP, in the small cell (80 atoms): 783 s on 16 vCPUs (Intel Xeon).", "r²SCAN single point at another spin, in VASP, in the small cell (80 atoms): 351 s on 16 vCPUs (AMD EPYC)."]}